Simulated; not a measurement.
{"material": "amorphous Si₆₉Al₃₁ oxide", "family": "silicate, aluminate and oxynitride glasses", "design": {"Al": 31, "Mg": 0, "Sr": 0, "La": 0, "Y": 0, "Sc": 0, "Ta": 0, "Ti": 0, "nitrogen": 0}, "nominal_atomic_percent": {"Si": 24.25, "Al": 10.9, "O": 64.85}, "method": "One small cell of this glass, which a learned potential quenched from the melt. r²SCAN in the DFT code relaxed the atoms without spin, in a cell whose volume the potential had set, and HSE06 was run on the result. A gap lies between a cell's highest filled and lowest empty levels at Γ, so tail and defect states count. The formation energy is from the elements' crystals and O₂ and N₂ molecules, with no correction. The quench is many orders of magnitude faster than any real melt's, and the glass has no hydrogen or pores, so a deposited film may be denser or lighter. This composition may crystallise or unmix when it is really melted.", "check_against_measurements": "None of these values has been checked against measurements.", "atoms_in_the_cell": {"Al": 8, "O": 50, "Si": 19}, "shows_crystalline_order": false, "formation_energy_ev_per_atom": -2.95, "r2scan_gap_ev": 5.078, "hse06_gap_ev": 6.205, "relaxation": {"converged": true, "steps": 5, "energy_change_ev": -0.072, "largest_force_left_ev_per_angstrom": 0.053}, "structure_from_the_learned_potential": {"cubic_cell_side_angstrom": 10.38, "positions_angstrom": {"Al": [[0.334, 4.636, 8.598], [8.117, 9.969, 1.002], [0.374, 0.102, 0.791], [4.93, 7.244, 9.115], [9.628, 9.003, 3.544], [1.886, 7.736, 5.056], [6.575, 1.858, 8.512], [1.31, 3.048, 0.683]], "O": [[8.524, 7.076, 6.053], [3.954, 4.323, 3.527], [9.91, 4.797, 2.578], [0.681, 1.614, 10.227], [0.895, 6.671, 1.405], [6.32, 6.526, 9.768], [9.185, 5.141, 8.089], [5.117, 1.871, 9.797], [1.857, 9.68, 0.628], [9.582, 10.108, 2.132], [6.731, 5.524, 7.188], [7.171, 1.425, 5.106], [3.486, 8.219, 5.25], [4.134, 6.423, 7.906], [5.098, 10.171, 5.508], [3.18, 7.995, 1.954], [2.949, 3.138, 0.193], [7.408, 8.487, 0.649], [5.729, 8.341, 3.75], [7.305, 3.391, 8.689], [8.754, 6.184, 0.571], [5.505, 1.736, 7.184], [4.316, 0.047, 1.25], [1.768, 5.466, 8.234], [3.092, 5.043, 5.956], [0.628, 3.029, 8.045], [6.674, 3.587, 3.801], [8.107, 3.66, 6.142], [9.53, 9.416, 5.216], [9.25, 2.752, 4.037], [7.787, 0.626, 8.399], [0.997, 8.352, 3.505], [2.232, 6.304, 3.809], [0.815, 2.532, 2.238], [4.062, 8.478, 9.899], [6.713, 6.132, 4.572], [5.933, 7.875, 6.36], [8.345, 7.884, 3.244], [6.912, 0.826, 1.022], [3.904, 3.809, 8.201], [4.671, 2.169, 4.691], [0.342, 4.462, 0.1], [0.716, 7.626, 6.267], [9.147, 8.757, 7.805], [0.184, 0.46, 7.94], [6.554, 6.434, 2.005], [9.396, 10.031, 10.105], [1.333, 3.935, 4.342], [2.701, 1.448, 8.554], [5.081, 2.446, 2.041]], "Si": [[10.084, 5.563, 1.177], [1.07, 1.62, 8.586], [6.984, 6.65, 6.088], [5.625, 1.278, 5.671], [5.025, 8.616, 5.202], [5.121, 3.161, 3.494], [6.874, 7.226, 3.374], [2.699, 4.791, 4.433], [3.374, 9.168, 0.785], [9.6, 8.239, 6.333], [7.862, 4.407, 7.588], [7.811, 2.893, 4.772], [3.199, 5.18, 7.601], [0.125, 3.467, 3.345], [7.27, 6.903, 0.612], [5.371, 1.249, 1.014], [3.663, 2.605, 9.234], [1.847, 7.324, 2.508], [9.152, 10.198, 8.482]]}}, "structure_relaxed_by_dft": {"cubic_cell_side_angstrom": 10.38, "positions_angstrom": {"Al": [[0.341, 4.645, 8.597], [8.097, 9.961, 0.997], [0.362, 0.087, 0.782], [4.915, 7.205, 9.13], [9.637, 9.016, 3.555], [1.913, 7.757, 5.089], [6.572, 1.858, 8.493], [1.298, 3.049, 0.68]], "O": [[8.576, 7.069, 6.044], [3.918, 4.301, 3.519], [9.888, 4.834, 2.585], [0.677, 1.602, 10.238], [0.886, 6.699, 1.423], [6.315, 6.509, 9.775], [9.185, 5.14, 8.104], [5.108, 1.875, 9.785], [1.845, 9.651, 0.654], [9.572, 10.111, 2.131], [6.752, 5.532, 7.19], [7.154, 1.438, 5.099], [3.526, 8.191, 5.254], [4.139, 6.406, 7.894], [5.127, 10.154, 5.488], [3.207, 7.975, 1.957], [2.924, 3.144, 0.16], [7.357, 8.495, 0.651], [5.771, 8.322, 3.734], [7.295, 3.389, 8.687], [8.766, 6.221, 0.542], [5.497, 1.722, 7.171], [4.304, 0.042, 1.235], [1.772, 5.488, 8.245], [3.072, 5.049, 5.954], [0.67, 3.038, 8.083], [6.635, 3.593, 3.814], [8.111, 3.66, 6.149], [9.547, 9.418, 5.222], [9.218, 2.766, 4.019], [7.774, 0.619, 8.395], [1.024, 8.371, 3.524], [2.224, 6.317, 3.82], [0.816, 2.577, 2.254], [4.058, 8.458, 9.902], [6.776, 6.13, 4.571], [5.986, 7.879, 6.342], [8.378, 7.881, 3.216], [6.898, 0.83, 1.01], [3.877, 3.791, 8.174], [4.646, 2.151, 4.69], [0.351, 4.492, 0.11], [0.748, 7.643, 6.301], [9.138, 8.764, 7.799], [0.169, 0.472, 7.943], [6.581, 6.406, 2.001], [9.38, 10.018, 10.101], [1.294, 3.96, 4.362], [2.699, 1.408, 8.568], [5.057, 2.435, 2.048]], "Si": [[10.078, 5.591, 1.175], [1.078, 1.614, 8.595], [7.028, 6.648, 6.083], [5.617, 1.265, 5.658], [5.069, 8.602, 5.184], [5.097, 3.148, 3.505], [6.915, 7.205, 3.365], [2.678, 4.793, 4.435], [3.374, 9.152, 0.789], [9.625, 8.249, 6.34], [7.861, 4.406, 7.594], [7.784, 2.904, 4.776], [3.189, 5.173, 7.595], [0.095, 3.506, 3.35], [7.267, 6.906, 0.613], [5.355, 1.252, 1.002], [3.646, 2.589, 9.212], [1.853, 7.341, 2.523], [9.142, 10.205, 8.477]]}}, "run_times": ["a learned potential's quench at 7 K/ps in LAMMPS, 4 melts to a run, 4 runs (401 atoms): 3,141 to 5,844 s each on 4 vCPUs (AMD EPYC, Intel Xeon).", "a learned potential's quench of 6 small cells in LAMMPS (77 atoms): 320 s on 4 vCPUs (AMD EPYC).", "r²SCAN relaxation, 6 runs (77 to 82 atoms): 15 to 57 s each on 16 vCPUs (AMD EPYC, Intel Xeon).", "r²SCAN single point, 6 runs (77 to 82 atoms): 5 to 10 s each on 16 vCPUs (AMD EPYC, Intel Xeon).", "HSE06 single point, 6 runs (77 to 82 atoms): 10 to 32 s each on 16 vCPUs (AMD EPYC, Intel Xeon)."]}